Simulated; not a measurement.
{"material": "Pnma Ca₂SiO₄(010) on R-3 MgPdF₆(01-12)", "family": "junctions of semiconductors and insulators", "design": {"substrate": "MgPdF6", "film": "Ca2SiO4", "fit": 1}, "method": "One abrupt interface between two stoichiometric slabs in vacuum, at 0 K, with the film strained to the substrate. Indices are on the axes of each space group's standard setting. Each crystal was relaxed beforehand in r²SCAN+rVV10 in VASP. The learned potential PET-MAD ranked its faces and endings, and with D3 chose the arrangement, and but for magnetic metals and some other magnets set the film's thinning and inner displacements and each slab's far face, which DFT holds as they are. r²SCAN+rVV10 in our DFT code (PAW, 480 eV, dipole correction) relaxed up to 6 Å on each side of the interface, and the same atoms of each slab alone, for up to three pairs of endings. The values are those of the pair with the highest work of separation less the cost of its two cuts, which is the potential's less what the bare slabs gain in DFT. Band edges are those of the unstrained bulk crystals in HSE06, plus any spin–orbit shift from r²SCAN in VASP, lined up by the atoms' potentials in each slab's middle, and followed to the interface along any field there.", "check_against_measurements": {"summary": "The valence offsets were compared with published measurements on 103 pairs, whatever face was measured, and the conduction offsets on 40, many of them derived from measured gaps. They were 0.91 and 0.93 eV off (root mean square). Half of the valence offsets were within 0.38 eV, but 19 missed by over 1 eV, and the worst by 3.9 eV. Sorted afterwards, those with a face that is said to be made neutral by a partly filled plane, or with a warning of a field, did no better than predicting no change, and those with a gap of over 6 eV were about 1.2 eV off. The work and the dipole are unchecked. About a fifth of the library was added after this comparison: most of its magnets, ordered alloys and semimetals, every crystal of over 24 atoms, and those with Pr, Nd or a noble gas.", "properties": {"valence offset": {"bar": "missed, with a mean error in a change of 0.92 eV, against a bar of 0.35 and 1.76 for predicting no change", "least_change_taken_as_resolved": "0.95 eV"}, "conduction offset": {"bar": "missed, with a mean error in a change of 0.70 eV, against a bar of 0.35 and 1.42 for predicting no change", "least_change_taken_as_resolved": "0.95 eV"}}}, "known_limit": "Our DFT code often warns that a k-mesh, which is shifted off Γ, lacks the crystal's symmetry. For 107 bulk crystals with that warning, the HSE06 gaps were within 0.1 eV of VASP's. Its effect on the slabs is untested.", "warnings": ["Only those faces of Ca₂SiO₄ that have small cells were tried, so it may have one of lower energy.", "Nothing tests how far the two crystals would react in time, or whether this interface could be grown. Other faces, endings or oxygen contents can give very different values."], "caution": "Some of these results are doubtful; see the notes after them.", "substrate": {"formula": "MgPdF6", "space_group": "R-3", "lattice_lengths_A": [4.859, 4.859, 13.521], "face": "(01-12)", "cells_in_the_ending": 1, "outer_planes_before_relaxing": "F, F₂ at 1.2 Å, MgPd at 1.8 Å, F₂ at 2.3 Å (the cut goes through a plane of F₂, and leaves it partly filled, with F)", "on_the_relaxed_bare_face": "each element's outermost atom lies at a depth of 0.0 Å for F, 1.7 Å for Pd and 1.9 Å for Mg", "hse06_gap_eV": 4.24, "r2scan_rvv10_gap_without_spin_orbit_coupling_eV": 2.47, "spin_orbit_coupling_included": true, "bare_ionisation_energy_eV": 11.01, "bare_electron_affinity_eV": 6.78}, "film": {"formula": "Ca2SiO4", "space_group": "Pnma", "lattice_lengths_A": [11.174, 6.745, 5.072], "face": "(010)", "cells_in_the_ending": 1, "outer_planes_before_relaxing": "Ca, O₂ at 0.4 Å, Ca₂Si₂O₄ at 1.7 Å (the cut goes through a plane of Ca₂, and leaves it partly filled, with Ca)", "on_the_relaxed_bare_face": "each element's outermost atom lies at a depth of 0.0 Å for Ca, 0.0 Å for O and 1.4 Å for Si", "note": "The lattice lengths are the unstrained crystal's, and the bare levels the strained film's.", "hse06_gap_eV": 5.93, "r2scan_rvv10_gap_without_spin_orbit_coupling_eV": 4.7, "spin_orbit_coupling_included": false, "bare_ionisation_energy_eV": 6.29, "bare_electron_affinity_eV": 0.36}, "fit": "1 cell of Ca₂SiO₄(010) on 2 of MgPdF₆(01-12), with [001] along [2-1-10], in 51.6 Å² and 180 atoms; the film is strained by −4.2% and −5.0% in the plane and +4.4% along its normal", "values": {"valence_offset_eV": 2.17, "conduction_offset_eV": 3.87, "work_of_separation_J_per_m2": 1.27, "shortest_distance_across_A": 2.02, "interface_dipole_eV": -2.55, "alignment": "staggered (type II), with the lower conduction edge in MgPdF₆ and the higher valence edge in Ca₂SiO₄"}, "standard_errors": {}, "definitions": {"valence_offset_eV": "The film's valence edge less the substrate's.", "conduction_offset_eV": "The film's conduction edge less the substrate's.", "work_of_separation_J_per_m2": "The energy to part the interface into two relaxed slabs, with the film still strained.", "shortest_distance_across_A": "The shortest distance between an atom of the substrate and one of the film.", "interface_dipole_eV": "How far joining raises the film's levels against the substrate's, from where a common vacuum level puts them."}, "search": ["the learned potential PET-MAD, with D3's dispersion, relaxed 32 placings, and has a work of separation of 1.59 J/m² for this one", "MgPdF₆ ends, before relaxing and in one cell of its face, in F, F₂ at 1.2 Å, MgPd at 1.8 Å, F₂ at 2.3 Å (the cut goes through a plane of F₂, and leaves it partly filled, with F)", "Ca₂SiO₄ ends, before relaxing and in one cell of its face, in Ca, O₂ at 0.4 Å, Ca₂Si₂O₄ at 1.7 Å (the cut goes through a plane of Ca₂, and leaves it partly filled, with Ca)"], "other_endings": [], "bonding": "shortest distance across 2.02 Å (O–Mg, the film's atom first); contacts within 1.17 times their covalent radii and 0.7 Å of both atoms' shortest: O–Mg 3.9 per nm² at 2.02–2.07 Å, Ca–F 13.6 per nm² at 2.29–2.62 Å, Ca–Pd 1.9 per nm² at 2.98 Å", "structure": {"cell_A": [[4.859, 0.0, 0.0], [0.0, 10.617, 0.0], [0.0, 0.0, 56.0]], "symbols": "F F F Mg Pd F F F F F F Mg Pd F F F F F F Mg Pd F F F F F F Mg Pd F F F F F F Mg Pd F F F F F F Mg Pd F F F F F F Mg Pd F F F F F F Mg Pd F F F F F F Mg Pd F F F F F F Mg Pd F F F F F F Mg Pd F F F F F F Mg Pd F F F Ca O O Ca Ca Si Si O O O O O O Ca Ca O O Ca Ca Si Si O O O O O O Ca Ca O O Ca Ca Si Si O O O O O O Ca Ca O O Ca Ca Si Si O O O O O O Ca Ca O O Ca Ca Si Si O O O O O O Ca Ca O O Ca Ca Si Si O O O O O O Ca", "substrate_atoms": 96, "positions_from_the_learned_potential_A": [[4.17, 2.33, 6.89], [1.55, 3.16, 8.08], [0.88, 0.51, 8.07], [2.35, 4.76, 8.82], [0.01, 2.14, 8.61], [4.02, 3.79, 9.12], [3.32, 1.12, 9.11], [0.72, 1.93, 10.42], [1.63, 4.59, 10.59], [3.96, 0.05, 11.73], [3.24, 2.74, 11.75], [0.0, 1.72, 12.27], [2.42, 4.38, 12.32], [1.61, 0.71, 12.85], [0.87, 3.4, 12.86], [3.17, 4.15, 14.07], [4.12, 1.51, 14.13], [1.56, 2.26, 15.34], [0.82, 4.95, 15.35], [2.43, 3.95, 15.89], [0.0, 1.29, 15.89], [4.04, 2.94, 16.42], [3.3, 0.32, 16.43], [0.74, 1.07, 17.64], [1.69, 3.74, 17.7], [3.99, 4.49, 18.91], [3.25, 1.87, 18.93], [0.0, 0.86, 19.46], [2.43, 3.52, 19.46], [1.61, 5.16, 19.99], [0.87, 2.54, 20.01], [3.17, 3.29, 21.21], [4.12, 0.65, 21.28], [1.56, 1.4, 22.48], [0.82, 4.09, 22.5], [2.43, 3.09, 23.03], [4.85, 0.44, 23.04], [4.03, 2.07, 23.61], [3.3, 4.76, 23.61], [0.66, 0.25, 24.84], [1.71, 2.97, 24.94], [3.92, 3.6, 26.37], [3.06, 0.99, 26.12], [4.67, 0.06, 26.63], [2.31, 2.64, 26.74], [1.57, 4.29, 27.34], [0.7, 1.68, 27.26], [2.77, 2.2, 28.56], [4.17, 7.64, 6.89], [1.55, 8.47, 8.08], [0.88, 5.82, 8.07], [2.35, 10.07, 8.82], [0.01, 7.45, 8.61], [4.02, 9.1, 9.12], [3.32, 6.43, 9.11], [0.72, 7.24, 10.42], [1.63, 9.9, 10.59], [3.96, 5.36, 11.73], [3.24, 8.05, 11.75], [0.0, 7.03, 12.27], [2.42, 9.69, 12.32], [1.61, 6.02, 12.85], [0.87, 8.71, 12.86], [3.17, 9.46, 14.07], [4.12, 6.82, 14.13], [1.56, 7.57, 15.34], [0.82, 10.26, 15.35], [2.43, 9.25, 15.89], [0.0, 6.6, 15.89], [4.04, 8.25, 16.42], [3.3, 5.63, 16.43], [0.74, 6.38, 17.64], [1.69, 9.05, 17.7], [3.99, 9.8, 18.91], [3.25, 7.18, 18.93], [0.0, 6.17, 19.46], [2.43, 8.82, 19.46], [1.61, 10.47, 19.99], [0.87, 7.85, 20.01], [3.17, 8.6, 21.21], [4.12, 5.96, 21.28], [1.56, 6.71, 22.48], [0.82, 9.4, 22.5], [2.46, 8.39, 22.93], [4.85, 5.73, 23.05], [4.03, 7.38, 23.6], [3.3, 10.07, 23.6], [0.65, 5.45, 24.85], [1.68, 8.23, 24.7], [4.05, 8.9, 26.07], [3.23, 6.24, 26.04], [4.8, 5.28, 26.85], [2.43, 7.94, 26.4], [1.54, 9.58, 27.01], [0.8, 7.05, 26.83], [2.91, 7.68, 28.29], [3.03, 4.19, 49.11], [2.85, 6.45, 48.6], [1.8, 2.19, 49.07], [3.21, 0.62, 47.76], [0.74, 6.17, 47.28], [1.06, 2.64, 47.71], [3.03, 7.83, 47.67], [2.33, 9.26, 48.02], [1.65, 4.15, 47.44], [4.3, 2.78, 47.8], [4.59, 8.1, 47.5], [1.62, 1.74, 46.46], [2.29, 7.39, 46.24], [0.93, 9.26, 46.1], [3.2, 3.53, 45.85], [4.59, 5.41, 45.44], [4.11, 0.28, 45.51], [3.1, 6.76, 44.18], [0.93, 1.36, 44.1], [0.41, 4.72, 44.14], [3.61, 10.06, 44.19], [4.34, 8.61, 44.24], [4.61, 3.21, 44.12], [2.02, 4.59, 44.18], [2.0, 9.94, 44.14], [4.19, 0.18, 42.84], [4.68, 5.49, 42.83], [3.22, 3.69, 42.4], [0.79, 9.01, 42.4], [2.25, 7.22, 41.98], [1.76, 1.91, 41.97], [3.36, 0.68, 40.64], [0.66, 6.0, 40.64], [1.16, 2.64, 40.64], [2.86, 7.95, 40.64], [2.18, 9.44, 40.64], [1.84, 4.13, 40.64], [4.41, 2.76, 40.64], [4.47, 8.07, 40.65], [1.76, 1.91, 39.31], [2.26, 7.21, 39.31], [0.79, 9.0, 38.88], [3.22, 3.7, 38.88], [4.69, 5.49, 38.46], [4.19, 0.18, 38.46], [3.09, 6.71, 37.12], [0.93, 1.4, 37.12], [0.43, 4.75, 37.12], [3.59, 10.06, 37.12], [4.27, 8.57, 37.12], [4.61, 3.26, 37.12], [2.04, 4.63, 37.12], [1.98, 9.94, 37.12], [4.19, 0.18, 35.79], [4.68, 5.49, 35.79], [3.22, 3.69, 35.36], [0.79, 9.01, 35.36], [2.25, 7.22, 34.93], [1.76, 1.91, 34.93], [3.39, 0.74, 33.6], [0.66, 5.96, 33.51], [1.17, 2.63, 33.57], [2.86, 8.0, 33.63], [2.22, 9.52, 33.72], [1.9, 4.09, 33.53], [4.42, 2.78, 33.62], [4.46, 8.12, 33.61], [1.69, 1.74, 32.31], [2.15, 7.34, 32.33], [0.84, 9.32, 31.94], [3.26, 3.41, 31.61], [4.63, 5.35, 31.49], [4.1, 0.39, 31.21], [3.12, 6.61, 30.43], [0.87, 1.36, 29.74], [0.48, 4.78, 30.1], [3.54, 9.99, 30.05], [4.21, 8.55, 30.48], [4.77, 3.28, 29.93], [2.06, 4.73, 30.29], [1.94, 9.86, 30.0], [4.27, 10.34, 28.62], [0.01, 5.83, 28.91], [0.57, 8.3, 28.7]], "relaxed_positions_A": [[4.17, 2.33, 6.89], [1.55, 3.16, 8.08], [0.88, 0.51, 8.07], [2.35, 4.76, 8.82], [0.01, 2.14, 8.61], [4.02, 3.79, 9.12], [3.32, 1.12, 9.11], [0.72, 1.93, 10.42], [1.63, 4.59, 10.59], [3.96, 0.05, 11.73], [3.24, 2.74, 11.75], [0.0, 1.72, 12.27], [2.42, 4.38, 12.32], [1.61, 0.71, 12.85], [0.87, 3.4, 12.86], [3.17, 4.15, 14.07], [4.12, 1.51, 14.13], [1.56, 2.26, 15.34], [0.82, 4.95, 15.35], [2.43, 3.95, 15.89], [0.0, 1.29, 15.89], [4.04, 2.94, 16.42], [3.3, 0.32, 16.43], [0.74, 1.07, 17.64], [1.69, 3.74, 17.7], [3.99, 4.49, 18.91], [3.25, 1.87, 18.93], [0.0, 0.86, 19.46], [2.43, 3.52, 19.46], [1.61, 5.16, 19.99], [0.87, 2.54, 20.01], [3.17, 3.29, 21.21], [4.12, 0.65, 21.28], [1.56, 1.4, 22.48], [0.82, 4.09, 22.5], [2.42, 3.09, 23.06], [4.86, 0.43, 23.04], [4.04, 2.07, 23.58], [3.31, 4.76, 23.6], [0.66, 0.25, 24.83], [1.72, 2.96, 24.93], [3.92, 3.6, 26.37], [3.08, 1.0, 26.1], [4.66, 0.05, 26.67], [2.31, 2.63, 26.73], [1.56, 4.29, 27.33], [0.71, 1.68, 27.25], [2.78, 2.22, 28.54], [4.17, 7.64, 6.89], [1.55, 8.47, 8.08], [0.88, 5.82, 8.07], [2.35, 10.07, 8.82], [0.01, 7.45, 8.61], [4.02, 9.1, 9.12], [3.32, 6.43, 9.11], [0.72, 7.24, 10.42], [1.63, 9.9, 10.59], [3.96, 5.36, 11.73], [3.24, 8.05, 11.75], [0.0, 7.03, 12.27], [2.42, 9.69, 12.32], [1.61, 6.02, 12.85], [0.87, 8.71, 12.86], [3.17, 9.46, 14.07], [4.12, 6.82, 14.13], [1.56, 7.57, 15.34], [0.82, 10.26, 15.35], [2.43, 9.25, 15.89], [0.0, 6.6, 15.89], [4.04, 8.25, 16.42], [3.3, 5.63, 16.43], [0.74, 6.38, 17.64], [1.69, 9.05, 17.7], [3.99, 9.8, 18.91], [3.25, 7.18, 18.93], [0.0, 6.17, 19.46], [2.43, 8.82, 19.46], [1.61, 10.47, 19.99], [0.87, 7.85, 20.01], [3.17, 8.6, 21.21], [4.12, 5.96, 21.28], [1.56, 6.71, 22.48], [0.82, 9.4, 22.5], [2.46, 8.39, 22.96], [4.86, 5.73, 23.05], [4.04, 7.37, 23.59], [3.3, 10.08, 23.58], [0.68, 5.47, 24.82], [1.69, 8.22, 24.7], [4.04, 8.91, 26.04], [3.26, 6.22, 26.05], [4.77, 5.28, 26.97], [2.44, 7.94, 26.4], [1.53, 9.59, 27.0], [0.81, 7.04, 26.83], [2.96, 7.69, 28.26], [3.03, 4.2, 49.12], [2.85, 6.46, 48.61], [1.8, 2.19, 49.08], [3.21, 0.63, 47.77], [0.74, 6.17, 47.28], [1.06, 2.65, 47.71], [3.03, 7.84, 47.68], [2.33, 9.26, 48.03], [1.65, 4.16, 47.44], [4.3, 2.78, 47.8], [4.59, 8.1, 47.51], [1.62, 1.74, 46.47], [2.29, 7.39, 46.24], [0.93, 9.26, 46.11], [3.2, 3.53, 45.86], [4.59, 5.41, 45.45], [4.11, 0.28, 45.51], [3.1, 6.76, 44.19], [0.93, 1.36, 44.11], [0.41, 4.72, 44.14], [3.61, 10.07, 44.2], [4.34, 8.61, 44.25], [4.61, 3.21, 44.12], [2.02, 4.6, 44.19], [2.0, 9.95, 44.15], [4.19, 0.18, 42.84], [4.68, 5.49, 42.84], [3.22, 3.7, 42.41], [0.79, 9.01, 42.41], [2.25, 7.22, 41.98], [1.76, 1.91, 41.98], [3.36, 0.69, 40.65], [0.66, 6.0, 40.65], [1.16, 2.64, 40.65], [2.86, 7.95, 40.65], [2.18, 9.44, 40.65], [1.84, 4.13, 40.65], [4.41, 2.76, 40.65], [4.47, 8.08, 40.65], [1.76, 1.91, 39.32], [2.26, 7.22, 39.32], [0.79, 9.01, 38.89], [3.22, 3.7, 38.89], [4.69, 5.49, 38.46], [4.19, 0.18, 38.46], [3.09, 6.71, 37.13], [0.93, 1.4, 37.13], [0.43, 4.76, 37.13], [3.59, 10.07, 37.13], [4.27, 8.57, 37.13], [4.61, 3.26, 37.13], [2.04, 4.63, 37.13], [1.98, 9.94, 37.13], [4.19, 0.18, 35.8], [4.68, 5.49, 35.8], [3.22, 3.7, 35.37], [0.79, 9.01, 35.37], [2.25, 7.22, 34.94], [1.76, 1.91, 34.94], [3.38, 0.74, 33.68], [0.67, 5.96, 33.58], [1.17, 2.63, 33.58], [2.85, 8.0, 33.64], [2.21, 9.52, 33.71], [1.91, 4.08, 33.5], [4.42, 2.77, 33.62], [4.46, 8.13, 33.59], [1.68, 1.74, 32.3], [2.15, 7.34, 32.33], [0.83, 9.34, 31.97], [3.29, 3.37, 31.64], [4.67, 5.32, 31.52], [4.09, 0.4, 31.2], [3.15, 6.59, 30.49], [0.89, 1.37, 29.81], [0.51, 4.77, 30.12], [3.54, 9.99, 30.05], [4.21, 8.55, 30.47], [4.78, 3.29, 29.9], [2.1, 4.7, 30.28], [1.93, 9.85, 30.0], [4.27, 10.34, 28.62], [0.04, 5.85, 28.96], [0.61, 8.31, 28.72]], "largest_force_eV_per_A": 0.058}, "notes_on_the_results": {"warnings": ["MgPdF₆'s bare levels, and so the dipole, are those of its partly filled plane, and may be far from a real surface's. So may the line-up, where the crystals hardly bond.", "The slab of Ca₂SiO₄ carries a field, by which its levels are put 0.27 eV higher at the interface than in its middle. The values are less sure for that.", "In the slab of Ca₂SiO₄, the elements' potentials have shifted from the bulk's by amounts that differ by 0.28 eV, and their mean places its edges.", "Ca₂SiO₄'s bare levels, and so the dipole, are those of its partly filled plane, and may be far from a real surface's. So may the line-up, where the crystals hardly bond.", "The joined cell has next to no gap in r²SCAN, so the offsets depend on how the states there are filled."]}, "run_times": ["structure search with the learned potential PET-MAD and D3 (180 atoms): 739 s on 16 vCPUs (AMD EPYC).", "r²SCAN+rVV10 potentials and edges of a bulk crystal in our DFT code, 2 runs (8 to 28 atoms): 14 to 15 s each on 16 vCPUs (AMD EPYC, Intel Xeon).", "HSE06 band edges of a bulk crystal in our DFT code (8 atoms): 21 s on 16 vCPUs (Intel Xeon).", "HSE06 band edges of a bulk crystal in our DFT code (28 atoms): 21 s on 60 vCPUs (AMD EPYC).", "r²SCAN+rVV10 relaxation of a slab in our DFT code, 3 runs (84 to 180 atoms): 80 to 636 s each on 16 vCPUs (Intel Xeon).", "r²SCAN+rVV10 single point of a slab in our DFT code, 3 runs (84 to 180 atoms): 68 to 516 s each on 16 vCPUs (Intel Xeon)."]}